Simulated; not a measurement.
{"material": "P2/c YTaO₄(11-1) on Pmn2₁ Cu₂MgSiS₄(010)", "family": "junctions of semiconductors and insulators", "design": {"substrate": "Cu2MgSiS4", "film": "YTaO4", "fit": 1}, "method": "One abrupt interface between two stoichiometric slabs in vacuum, at 0 K, with the film strained to the substrate. Indices are on the axes of each space group's standard setting. Each crystal was relaxed beforehand in r²SCAN+rVV10 in VASP. The learned potential PET-MAD ranked its faces and endings, and with D3 chose the arrangement, and but for magnetic metals and some other magnets set the film's thinning and inner displacements and each slab's far face, which DFT holds as they are. r²SCAN+rVV10 in our DFT code (PAW, 480 eV, dipole correction) relaxed up to 6 Å on each side of the interface, and the same atoms of each slab alone, for up to three pairs of endings. The values are those of the pair with the highest work of separation less the cost of its two cuts, which is the potential's less what the bare slabs gain in DFT. Band edges are those of the unstrained bulk crystals in HSE06, plus any spin–orbit shift from r²SCAN in VASP, lined up by the atoms' potentials in each slab's middle, and followed to the interface along any field there.", "check_against_measurements": {"summary": "The valence offsets were compared with published measurements on 103 pairs, whatever face was measured, and the conduction offsets on 40, many of them derived from measured gaps. They were 0.91 and 0.93 eV off (root mean square). Half of the valence offsets were within 0.38 eV, but 19 missed by over 1 eV, and the worst by 3.9 eV. Sorted afterwards, those with a face that is said to be made neutral by a partly filled plane, or with a warning of a field, did no better than predicting no change, and those with a gap of over 6 eV were about 1.2 eV off. The work and the dipole are unchecked. About a fifth of the library was added after this comparison: most of its magnets, ordered alloys and semimetals, every crystal of over 24 atoms, and those with Pr, Nd or a noble gas.", "properties": {"valence offset": {"bar": "missed, with a mean error in a change of 0.92 eV, against a bar of 0.35 and 1.76 for predicting no change", "least_change_taken_as_resolved": "0.95 eV"}, "conduction offset": {"bar": "missed, with a mean error in a change of 0.70 eV, against a bar of 0.35 and 1.42 for predicting no change", "least_change_taken_as_resolved": "0.95 eV"}}}, "warnings": ["Nothing tests how far the two crystals would react in time, or whether this interface could be grown. Other faces, endings or oxygen contents can give very different values."], "substrate": {"formula": "Cu2MgSiS4", "space_group": "Pmn2_1", "lattice_lengths_A": [7.507, 6.385, 6.154], "face": "(010)", "cells_in_the_ending": 1, "outer_planes_before_relaxing": "Cu₂S₂, MgSiS at 1.0 Å, S at 1.3 Å", "on_the_relaxed_bare_face": "each element's outermost atom lies at a depth of 0.0 Å for S, 0.7 Å for Cu, 1.0 Å for Si and 1.2 Å for Mg", "hse06_gap_eV": 3.11, "r2scan_rvv10_gap_without_spin_orbit_coupling_eV": 2.24, "spin_orbit_coupling_included": true, "bare_ionisation_energy_eV": 6.01, "bare_electron_affinity_eV": 2.91}, "film": {"formula": "YTaO4", "space_group": "P2/c", "lattice_lengths_A": [5.108, 5.432, 5.293], "face": "(11-1)", "cells_in_the_ending": 1, "outer_planes_before_relaxing": "O₃, Y₂TaO at 1.0 Å, TaO at 1.3 Å, O₃ at 2.0 Å", "on_the_relaxed_bare_face": "each element's outermost atom lies at a depth of 0.0 Å for O, 1.1 Å for Y and 1.2 Å for Ta", "note": "The lattice lengths are the unstrained crystal's, and the bare levels the strained film's.", "hse06_gap_eV": 5.63, "r2scan_rvv10_gap_without_spin_orbit_coupling_eV": 4.56, "spin_orbit_coupling_included": true, "bare_ionisation_energy_eV": 8.27, "bare_electron_affinity_eV": 2.63}, "fit": "2 cells of YTaO₄(11-1) on 2 of Cu₂MgSiS₄(010), with [011] along [100], in 92.4 Å² and 240 atoms; the film is strained by +4.3% and −4.2% in the plane and −0.2% along its normal", "values": {"valence_offset_eV": -3.23, "conduction_offset_eV": -0.7, "work_of_separation_J_per_m2": 0.7, "shortest_distance_across_A": 2.09, "interface_dipole_eV": -0.98, "alignment": "staggered (type II), with the lower conduction edge in YTaO₄ and the higher valence edge in Cu₂MgSiS₄"}, "standard_errors": {}, "definitions": {"valence_offset_eV": "The film's valence edge less the substrate's.", "conduction_offset_eV": "The film's conduction edge less the substrate's.", "work_of_separation_J_per_m2": "The energy to part the interface into two relaxed slabs, with the film still strained.", "shortest_distance_across_A": "The shortest distance between an atom of the substrate and one of the film.", "interface_dipole_eV": "How far joining raises the film's levels against the substrate's, from where a common vacuum level puts them."}, "search": ["the learned potential PET-MAD, with D3's dispersion, relaxed 32 placings, and has a work of separation of 0.78 J/m² for this one", "Cu₂MgSiS₄ ends, before relaxing and in one cell of its face, in Cu₂S₂, MgSiS at 1.0 Å, S at 1.3 Å", "YTaO₄ ends, before relaxing and in one cell of its face, in O₃, Y₂TaO at 1.0 Å, TaO at 1.3 Å, O₃ at 2.0 Å"], "other_endings": [], "bonding": "shortest distance across 2.09 Å (O–Mg, the film's atom first); contacts within 1.17 times their covalent radii and 0.7 Å of both atoms' shortest: O–Mg 1.1 per nm² at 2.09 Å, O–Cu 4.3 per nm² at 2.11–2.23 Å, Y–S 4.3 per nm² at 2.83–2.86 Å", "structure": {"cell_A": [[0.0, 7.507, 0.0], [-12.308, 0.0, 0.0], [0.0, 0.0, 50.4]], "symbols": "S S Cu Cu S Si Mg S S Mg Si S Cu Cu S S S S Cu Cu S Si Mg S S Mg Si S Cu Cu S S S S Cu Cu S Si Mg S S Mg Si S Cu Cu S S S S Cu Cu S Si Mg S S Mg Si S Cu Cu S S S S Cu Cu S Si Mg S S Mg Si S Cu Cu S S S S Cu Cu S Si Mg S S Mg Si S Cu Cu S S O O O O Ta Y Y Ta O O O O O O O O Ta Y Y Ta O O O O O O O O Ta Y Y Ta O O O O O O O O Ta Y Y Ta O O O O O O O O Ta Y Y Ta O O O O O O O O Ta Y Y Ta O O O O O O O O Ta Y Y Ta O O O O O O O O Ta Y Y Ta O O O O O O O O Ta Y Y Ta O O O O O O O O Ta Y Y Ta O O O O O O O O Ta Y Y Ta O O O O O O O O Ta Y Y Ta O O O O", "substrate_atoms": 96, "positions_from_the_learned_potential_A": [[-5.41, 1.72, 6.79], [-5.41, 5.78, 6.79], [-3.33, 1.86, 7.51], [-3.33, 5.64, 7.51], [-2.11, 7.5, 7.7], [-6.1, 7.51, 7.83], [-6.02, 3.75, 8.02], [-2.36, 3.75, 8.17], [-5.48, 0.0, 9.9], [-3.01, 0.0, 10.0], [-3.03, 3.75, 10.21], [-5.17, 3.75, 10.32], [-12.3, 1.83, 11.08], [-12.3, 5.68, 11.08], [-2.26, 2.02, 11.21], [-2.26, 5.49, 11.21], [-5.35, 1.72, 13.25], [-5.35, 5.79, 13.25], [-3.08, 1.9, 13.35], [-3.08, 5.61, 13.35], [-2.09, 0.0, 14.17], [-6.11, 0.0, 14.28], [-6.09, 3.75, 14.42], [-2.39, 3.75, 14.51], [-5.47, 0.0, 16.32], [-3.02, 0.0, 16.41], [-3.03, 3.75, 16.55], [-5.17, 3.75, 16.66], [-0.01, 1.86, 17.48], [-0.01, 5.65, 17.48], [-2.28, 2.03, 17.58], [-2.28, 5.47, 17.58], [-5.32, 1.72, 19.62], [-5.31, 5.8, 19.63], [-3.04, 1.79, 19.75], [-3.03, 5.68, 19.76], [-2.16, 7.5, 20.79], [-6.1, 0.0, 20.63], [-6.08, 3.76, 20.76], [-2.36, 3.73, 20.75], [-5.55, 0.02, 22.7], [-3.22, 7.45, 23.32], [-2.92, 3.74, 22.8], [-5.04, 3.78, 22.95], [-12.2, 1.9, 23.81], [-12.1, 5.68, 23.82], [-2.13, 2.05, 23.81], [-2.03, 5.39, 23.74], [-11.57, 1.72, 6.79], [-11.57, 5.78, 6.79], [-9.49, 1.86, 7.51], [-9.49, 5.64, 7.51], [-8.26, 7.5, 7.7], [-12.26, 7.51, 7.83], [-12.17, 3.75, 8.02], [-8.51, 3.75, 8.17], [-11.63, 0.0, 9.9], [-9.17, 0.0, 10.0], [-9.19, 3.75, 10.21], [-11.32, 3.75, 10.32], [-6.14, 1.83, 11.08], [-6.15, 5.68, 11.08], [-8.42, 2.02, 11.21], [-8.42, 5.49, 11.21], [-11.51, 1.72, 13.25], [-11.51, 5.79, 13.25], [-9.24, 1.9, 13.35], [-9.24, 5.61, 13.35], [-8.24, 0.0, 14.17], [-12.26, 0.0, 14.28], [-12.25, 3.75, 14.42], [-8.55, 3.75, 14.51], [-11.62, 0.0, 16.32], [-9.17, 0.0, 16.41], [-9.18, 3.75, 16.55], [-11.32, 3.75, 16.66], [-6.16, 1.86, 17.48], [-6.16, 5.65, 17.48], [-8.43, 2.03, 17.58], [-8.43, 5.47, 17.58], [-11.55, 1.7, 19.65], [-11.55, 5.82, 19.66], [-9.29, 1.92, 19.73], [-9.29, 5.59, 19.73], [-8.22, 0.0, 20.36], [-0.03, 0.01, 20.73], [-12.22, 3.76, 20.81], [-8.54, 3.76, 20.82], [-11.53, 0.05, 22.71], [-9.14, 7.49, 22.57], [-9.13, 3.74, 22.89], [-11.25, 3.77, 23.04], [-6.07, 1.97, 23.74], [-6.1, 5.58, 23.72], [-8.32, 1.96, 23.71], [-8.35, 5.52, 23.75], [-11.19, 3.77, 43.61], [-8.72, 5.62, 43.06], [-8.56, 0.96, 43.26], [-5.12, 3.49, 42.85], [-9.8, 3.68, 42.39], [-6.52, 1.6, 42.44], [-6.53, 5.21, 42.31], [-3.3, 3.43, 42.33], [-7.86, 3.37, 42.38], [-10.53, 2.16, 41.53], [-10.57, 5.03, 41.36], [-7.27, 7.17, 41.34], [-3.4, 3.63, 40.34], [-6.63, 1.96, 40.11], [-6.53, 4.75, 40.12], [-9.13, 3.59, 39.56], [-1.39, 3.68, 39.41], [-10.53, 1.69, 39.28], [-10.49, 5.39, 39.18], [-7.34, 3.4, 39.09], [-11.9, 3.48, 38.96], [-8.36, 6.06, 38.39], [-8.3, 1.4, 38.38], [-5.28, 3.44, 38.18], [-7.48, 3.7, 37.15], [-10.61, 2.0, 36.95], [-10.56, 4.84, 36.95], [-0.85, 3.68, 36.35], [-5.44, 3.75, 36.24], [-8.43, 5.53, 36.12], [-8.37, 1.69, 36.06], [-11.35, 3.47, 35.94], [-3.64, 3.54, 35.84], [-6.24, 2.38, 35.24], [-6.18, 5.22, 35.23], [-9.31, 3.52, 35.03], [-11.52, 3.78, 34.0], [-8.49, 5.82, 33.8], [-8.44, 1.16, 33.79], [-4.88, 3.75, 33.2], [-9.47, 3.83, 33.09], [-6.31, 1.85, 32.97], [-6.25, 5.52, 32.91], [-3.08, 3.54, 32.79], [-7.67, 3.61, 32.68], [-10.28, 2.46, 32.09], [-10.21, 5.3, 32.08], [-1.04, 3.59, 31.88], [-3.24, 3.85, 30.85], [-6.36, 2.18, 30.65], [-6.34, 5.03, 30.6], [-8.95, 3.8, 30.03], [-1.2, 3.88, 29.93], [-10.34, 1.9, 29.89], [-10.28, 5.63, 29.8], [-7.13, 3.62, 29.62], [-11.73, 3.7, 29.3], [-8.17, 6.26, 28.91], [-8.05, 1.56, 28.93], [-5.12, 3.66, 28.71], [-7.37, 3.84, 27.65], [-10.32, 2.11, 27.71], [-10.37, 5.24, 27.6], [-0.7, 3.91, 26.71], [-5.26, 3.86, 26.74], [-8.27, 5.72, 26.63], [-8.23, 1.9, 26.58], [-11.1, 3.64, 26.91], [-3.44, 3.8, 26.29], [-6.0, 2.42, 25.83], [-5.99, 5.35, 25.85], [-9.69, 3.66, 25.72], [-5.04, 0.01, 43.61], [-2.57, 1.87, 43.06], [-2.41, 4.71, 43.26], [-11.27, 7.24, 42.85], [-3.65, 7.44, 42.39], [-0.36, 5.35, 42.44], [-0.37, 1.46, 42.31], [-9.45, 7.19, 42.33], [-1.71, 7.13, 42.38], [-4.38, 5.92, 41.53], [-4.42, 1.28, 41.36], [-1.11, 3.41, 41.34], [-9.55, 7.39, 40.34], [-0.47, 5.71, 40.11], [-0.38, 1.0, 40.12], [-2.98, 7.34, 39.56], [-7.54, 7.43, 39.41], [-4.38, 5.45, 39.28], [-4.33, 1.64, 39.18], [-1.19, 7.16, 39.09], [-5.74, 7.23, 38.96], [-2.21, 2.31, 38.39], [-2.15, 5.15, 38.38], [-11.43, 7.2, 38.18], [-1.33, 7.45, 37.15], [-4.46, 5.75, 36.95], [-4.4, 1.08, 36.95], [-7.0, 7.43, 36.35], [-11.59, 7.5, 36.24], [-2.27, 1.78, 36.12], [-2.21, 5.44, 36.06], [-5.2, 7.22, 35.94], [-9.79, 7.29, 35.84], [-0.09, 6.14, 35.24], [-0.03, 1.47, 35.23], [-3.16, 7.27, 35.03], [-5.36, 0.02, 34.0], [-2.34, 2.07, 33.8], [-2.28, 4.91, 33.79], [-11.04, 7.51, 33.2], [-3.32, 0.07, 33.09], [-0.15, 5.61, 32.97], [-0.09, 1.76, 32.91], [-9.23, 7.29, 32.79], [-1.52, 7.37, 32.68], [-4.12, 6.21, 32.09], [-4.06, 1.55, 32.08], [-7.19, 7.35, 31.88], [-9.4, 0.1, 30.85], [-0.23, 5.89, 30.63], [-0.2, 1.26, 30.62], [-2.79, 0.05, 30.05], [-7.35, 0.1, 29.92], [-4.19, 5.67, 29.84], [-4.14, 1.85, 29.77], [-0.99, 7.37, 29.62], [-5.56, 7.47, 29.39], [-2.01, 2.53, 28.92], [-1.94, 5.32, 28.92], [-11.31, 7.43, 28.75], [-1.25, 0.11, 27.66], [-4.18, 5.99, 27.61], [-4.1, 1.35, 27.53], [-6.9, 0.08, 26.67], [-11.38, 0.13, 26.78], [-2.03, 2.08, 26.68], [-2.05, 5.65, 26.58], [-4.99, 7.43, 26.69], [-9.6, 0.03, 26.21], [-12.22, 6.33, 25.77], [-12.08, 1.67, 25.93], [-3.8, 7.37, 25.27]], "relaxed_positions_A": [[-5.41, 1.72, 6.79], [-5.41, 5.78, 6.79], [-3.33, 1.86, 7.51], [-3.33, 5.64, 7.51], [-2.11, 7.5, 7.7], [-6.1, 7.51, 7.83], [-6.02, 3.75, 8.02], [-2.36, 3.75, 8.17], [-5.48, 0.0, 9.9], [-3.01, 0.0, 10.0], [-3.03, 3.75, 10.21], [-5.17, 3.75, 10.32], [-12.3, 1.83, 11.08], [-12.3, 5.68, 11.08], [-2.26, 2.02, 11.21], [-2.26, 5.49, 11.21], [-5.35, 1.72, 13.25], [-5.35, 5.79, 13.25], [-3.08, 1.9, 13.35], [-3.08, 5.61, 13.35], [-2.09, 0.0, 14.17], [-6.11, 0.0, 14.28], [-6.09, 3.75, 14.42], [-2.39, 3.75, 14.51], [-5.47, 0.0, 16.32], [-3.02, 0.0, 16.41], [-3.03, 3.75, 16.55], [-5.17, 3.75, 16.66], [-0.01, 1.86, 17.48], [-0.01, 5.65, 17.48], [-2.28, 2.03, 17.58], [-2.28, 5.47, 17.58], [-5.32, 1.72, 19.62], [-5.31, 5.79, 19.63], [-3.05, 1.8, 19.74], [-3.04, 5.68, 19.75], [-2.15, 7.5, 20.79], [-6.09, 0.0, 20.61], [-6.1, 3.76, 20.77], [-2.36, 3.73, 20.78], [-5.53, 0.01, 22.7], [-3.21, 7.46, 23.31], [-2.92, 3.73, 22.82], [-5.05, 3.77, 22.98], [-12.22, 1.89, 23.77], [-12.14, 5.7, 23.79], [-2.14, 2.05, 23.85], [-2.07, 5.39, 23.78], [-11.57, 1.72, 6.79], [-11.57, 5.78, 6.79], [-9.49, 1.86, 7.51], [-9.49, 5.64, 7.51], [-8.26, 7.5, 7.7], [-12.26, 7.51, 7.83], [-12.17, 3.75, 8.02], [-8.51, 3.75, 8.17], [-11.63, 0.0, 9.9], [-9.17, 0.0, 10.0], [-9.19, 3.75, 10.21], [-11.32, 3.75, 10.32], [-6.14, 1.83, 11.08], [-6.15, 5.68, 11.08], [-8.42, 2.02, 11.21], [-8.42, 5.49, 11.21], [-11.51, 1.72, 13.25], [-11.51, 5.79, 13.25], [-9.24, 1.9, 13.35], [-9.24, 5.61, 13.35], [-8.24, 0.0, 14.17], [-12.26, 0.0, 14.28], [-12.25, 3.75, 14.42], [-8.55, 3.75, 14.51], [-11.62, 0.0, 16.32], [-9.17, 0.0, 16.41], [-9.18, 3.75, 16.55], [-11.32, 3.75, 16.66], [-6.16, 1.86, 17.48], [-6.16, 5.65, 17.48], [-8.43, 2.03, 17.58], [-8.43, 5.47, 17.58], [-11.54, 1.72, 19.65], [-11.54, 5.82, 19.66], [-9.28, 1.91, 19.72], [-9.28, 5.6, 19.72], [-8.22, 0.0, 20.39], [-0.02, 0.02, 20.7], [-12.22, 3.77, 20.82], [-8.56, 3.76, 20.86], [-11.53, 0.05, 22.7], [-9.13, 7.48, 22.59], [-9.14, 3.74, 22.92], [-11.27, 3.78, 23.08], [-6.09, 1.95, 23.7], [-6.11, 5.59, 23.71], [-8.34, 1.95, 23.75], [-8.35, 5.52, 23.79], [-11.21, 3.76, 43.65], [-8.74, 5.62, 43.1], [-8.58, 0.95, 43.3], [-5.14, 3.49, 42.9], [-9.82, 3.68, 42.43], [-6.54, 1.6, 42.48], [-6.55, 5.21, 42.35], [-3.32, 3.43, 42.37], [-7.88, 3.37, 42.42], [-10.55, 2.16, 41.57], [-10.59, 5.03, 41.4], [-7.29, 7.16, 41.38], [-3.42, 3.63, 40.38], [-6.65, 1.95, 40.15], [-6.55, 4.75, 40.16], [-9.15, 3.59, 39.6], [-1.41, 3.67, 39.45], [-10.55, 1.69, 39.32], [-10.51, 5.39, 39.22], [-7.36, 3.4, 39.14], [-11.92, 3.48, 39.0], [-8.38, 6.06, 38.43], [-8.32, 1.39, 38.42], [-5.3, 3.44, 38.22], [-7.5, 3.7, 37.19], [-10.63, 1.99, 36.99], [-10.58, 4.83, 36.99], [-0.87, 3.68, 36.39], [-5.46, 3.75, 36.28], [-8.44, 5.53, 36.16], [-8.39, 1.68, 36.1], [-11.37, 3.46, 35.98], [-3.66, 3.54, 35.88], [-6.26, 2.38, 35.28], [-6.2, 5.22, 35.27], [-9.33, 3.52, 35.07], [-11.54, 3.77, 34.04], [-8.51, 5.82, 33.84], [-8.46, 1.15, 33.83], [-4.9, 3.75, 33.24], [-9.49, 3.82, 33.13], [-6.33, 1.85, 33.01], [-6.27, 5.51, 32.95], [-3.1, 3.54, 32.83], [-7.69, 3.61, 32.72], [-10.3, 2.45, 32.13], [-10.23, 5.3, 32.12], [-1.06, 3.59, 31.92], [-3.26, 3.85, 30.89], [-6.36, 2.2, 30.7], [-6.36, 5.04, 30.65], [-8.96, 3.79, 30.09], [-1.21, 3.88, 29.96], [-10.36, 1.89, 29.92], [-10.31, 5.62, 29.83], [-7.14, 3.62, 29.66], [-11.74, 3.7, 29.37], [-8.18, 6.24, 28.95], [-8.06, 1.55, 28.98], [-5.13, 3.69, 28.76], [-7.38, 3.82, 27.69], [-10.29, 2.16, 27.75], [-10.38, 5.22, 27.65], [-0.7, 3.91, 26.75], [-5.27, 3.82, 26.78], [-8.29, 5.7, 26.64], [-8.23, 1.88, 26.61], [-11.09, 3.64, 26.9], [-3.44, 3.81, 26.36], [-5.98, 2.38, 25.87], [-5.97, 5.33, 25.9], [-9.65, 3.68, 25.74], [-5.06, 0.01, 43.65], [-2.59, 1.86, 43.1], [-2.43, 4.71, 43.3], [-11.29, 7.24, 42.9], [-3.67, 7.43, 42.43], [-0.38, 5.35, 42.48], [-0.39, 1.46, 42.35], [-9.47, 7.18, 42.37], [-1.73, 7.12, 42.42], [-4.4, 5.91, 41.57], [-4.44, 1.28, 41.4], [-1.13, 3.41, 41.38], [-9.57, 7.38, 40.38], [-0.49, 5.71, 40.15], [-0.4, 1.0, 40.16], [-3.0, 7.34, 39.6], [-7.56, 7.43, 39.45], [-4.4, 5.45, 39.32], [-4.35, 1.63, 39.22], [-1.21, 7.15, 39.14], [-5.76, 7.23, 39.0], [-2.23, 2.31, 38.43], [-2.17, 5.15, 38.42], [-11.45, 7.2, 38.22], [-1.35, 7.45, 37.19], [-4.48, 5.75, 36.99], [-4.42, 1.08, 36.99], [-7.02, 7.43, 36.39], [-11.61, 7.5, 36.28], [-2.29, 1.78, 36.16], [-2.23, 5.44, 36.1], [-5.22, 7.22, 35.98], [-9.81, 7.29, 35.88], [-0.11, 6.13, 35.28], [-0.05, 1.47, 35.27], [-3.18, 7.27, 35.07], [-5.38, 0.02, 34.04], [-2.36, 2.07, 33.84], [-2.3, 4.91, 33.83], [-11.06, 7.5, 33.24], [-3.34, 0.07, 33.13], [-0.17, 5.6, 33.01], [-0.11, 1.76, 32.95], [-9.25, 7.29, 32.83], [-1.54, 7.36, 32.72], [-4.14, 6.21, 32.13], [-4.08, 1.54, 32.12], [-7.21, 7.34, 31.92], [-9.42, 0.09, 30.89], [-0.24, 5.91, 30.68], [-0.21, 1.26, 30.67], [-2.8, 0.05, 30.1], [-7.37, 0.08, 29.95], [-4.21, 5.67, 29.87], [-4.15, 1.86, 29.81], [-1.0, 7.37, 29.65], [-5.57, 7.48, 29.45], [-2.01, 2.52, 28.97], [-1.95, 5.32, 28.96], [-11.31, 7.44, 28.78], [-1.26, 0.11, 27.69], [-4.16, 6.05, 27.65], [-4.11, 1.37, 27.58], [-6.9, 0.05, 26.73], [-11.4, 0.11, 26.81], [-2.04, 2.08, 26.69], [-2.07, 5.65, 26.6], [-4.98, 7.45, 26.71], [-9.6, 0.02, 26.27], [-12.22, 6.31, 25.8], [-12.06, 1.67, 25.97], [-3.76, 7.38, 25.32]], "largest_force_eV_per_A": 0.052}, "run_times": ["structure search with the learned potential PET-MAD and D3 (240 atoms): 476 s on 16 vCPUs (Intel Xeon).", "r²SCAN+rVV10 potentials and edges of a bulk crystal in our DFT code, 2 runs (12 to 16 atoms): 4 to 19 s each on 16 vCPUs (AMD EPYC, Intel Xeon).", "HSE06 band edges of a bulk crystal in our DFT code, 2 runs (12 to 16 atoms): 12 to 22 s each on 16 vCPUs (AMD EPYC, Intel Xeon).", "r²SCAN+rVV10 relaxation of a slab in our DFT code, 3 runs (96 to 240 atoms): 134 to 1,990 s each on 16 vCPUs (Intel Xeon).", "r²SCAN+rVV10 single point of a slab in our DFT code, 3 runs (96 to 240 atoms): 61 to 918 s each on 16 vCPUs (Intel Xeon)."]}